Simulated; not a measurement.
{"formula": "SrLa5Al3", "space_group": "P6_3/mcm", "property": "orbital make-up of the electronic states", "method": {"name": "r²SCAN, with Löwdin's projections of the states", "program": "our DFT code", "known_error": "In our tests on 61 crystals, our DFT code and VASP agreed within 0.05 eV on a centre and 1 point on a share nine times in ten, but another choice of orbitals often changes a share by 10 to 60% of itself, and typically moves a centre by 0.1 eV, or by 0.3 for an early metal's d and 0.7 for a metal's p."}, "notes": ["Our DFT code projects the states on free atoms' orbitals, made orthogonal by Löwdin's method, and our own script averages over energy, so counts and shares are approximate.", "A shell's centre is the mean energy of the middle 80% of its filled states, over all its element's atoms, and its marks are the means around their 10% and 90% points. Its count includes its share of the bonds, so a formally empty shell has one too.", "Energies are from the Fermi level, and states are counted down to −12 eV, or −17 for La 5d and Al 3p. A shell may have gaps between its marks, so its centre is a mean and needn't be a level. Weight in a distant band can pull a mark far out, and the centre too.", "Densities of states are of both spins, and are converged to about 5%, except beside narrow peaks and in dips. Those at the Fermi level are averaged over about 0.1 eV, so beside a steep edge they take in its tail.", "The rest of the states lies in shells that aren't named, such as most elements' outer s, or in no orbital, as between the atoms. Most metals' empty p shells aren't projected on, so their neighbours' counts and shares take in part of that weight.", "The empty d shell of Sr is projected on for the shares, and not for the counts.", "The d shells of Sr and La are wide enough to take in part of the neighbours' states, so their weight in the filled states and at the Fermi level can be too high.", "The f shell of La is empty in the free atom, so its count is mixed in from other states, and its weight in the filled states and at the Fermi level depends much on the projection."], "structure": {"cell": {"a": 9.549, "c": 7.121}, "sites": [["Sr", "2b", 0, 0, 0], ["La", "4d", "1/3", "2/3", 0], ["La", "6g", 0.3387, 0, 0.25], ["Al", "6g", 0.669, 0, 0.25]], "relaxed_in": "r²SCAN", "starting_structure": "a guess, made by putting other elements into a known structure and scaling its cell"}, "values": {"filled_shells": {"La 5d": {"electrons_per_atom": 2.3, "centre_eV": -1.32, "lower_mark_eV": -3.9, "upper_mark_eV": -0.2}, "La 4f": {"electrons_per_atom": 0.1, "centre_eV": -0.82, "lower_mark_eV": -2.6, "upper_mark_eV": -0.1}, "Al 3p": {"electrons_per_atom": 2.3, "centre_eV": -1.2, "lower_mark_eV": -2.1, "upper_mark_eV": -0.4}}, "states_at_the_fermi_level_per_eV_per_atom": 0.95, "mean_states_per_eV_per_atom_in_ranges_from_the_fermi_level": {"−1.5 to 0 eV": 1.02, "−0.3 to 0 eV": 0.8, "0 to 0.3 eV": 1.2, "0 to 1.5 eV": 1.18}, "shares_at_the_fermi_level_percent": {"La 5d": 71, "Al 3p": 13, "La 4f": 7, "Sr 4d": 3, "the rest": 7}, "states_at_the_fermi_level_per_eV_per_atom_of_its_element": {"Sr 4d": 0.21, "La 5d": 1.21, "La 4f": 0.12, "Al 3p": 0.36}}, "ground_state": {"method": "r²SCAN", "program": "our DFT code", "energy_above_hull_meV_per_atom": 58, "magnetic_order": "none"}, "notes_on_the_results": {"notes": ["Within 1.5 eV of the Fermi level the density of states, per eV and atom and averaged over about 0.1 eV, is highest (1.77) at the upper end of that range. Within 1.5 eV of the Fermi level it is lowest (0.62) at +0.65 eV."]}, "run_times": {"this_property": ["Our DFT code, r²SCAN single point with density of states, 2 runs (18 atoms, 5×5×5 k-mesh, 576-point k-mesh for the density of states): 46 to 51 s each on 16 vCPUs (AMD EPYC).", "Of these, the runs added for the analysis of the shells (methods run: r²SCAN) used 14 vCPU-minutes.", "Of these, the runs added for the analysis of the Fermi level (methods run: r²SCAN) used 12 vCPU-minutes.", "A calculation may also rest on runs that weren't added for it."]}}